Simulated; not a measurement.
{"material": "Immm RbO(001) on Fddd InOF(101)", "family": "junctions of semiconductors and insulators", "design": {"substrate": "InOF", "film": "RbO", "fit": 1}, "method": "One abrupt interface between two stoichiometric slabs in vacuum, at 0 K, with the film strained to the substrate. Indices are on the axes of each space group's standard setting. Each crystal was relaxed beforehand in r²SCAN+rVV10 in VASP. The learned potential PET-MAD ranked its faces and endings, and with D3 chose the arrangement, and but for magnetic metals and some other magnets set the film's thinning and inner displacements and each slab's far face, which DFT holds as they are. r²SCAN+rVV10 in our DFT code (PAW, 480 eV, dipole correction) relaxed up to 6 Å on each side of the interface, and the same atoms of each slab alone, for up to three pairs of endings. The values are those of the pair with the highest work of separation less the cost of its two cuts, which is the potential's less what the bare slabs gain in DFT. Band edges are those of the unstrained bulk crystals in HSE06, plus any spin–orbit shift from r²SCAN in VASP, lined up by the atoms' potentials in each slab's middle, and followed to the interface along any field there.", "check_against_measurements": {"summary": "The valence offsets were compared with published measurements on 103 pairs, whatever face was measured, and the conduction offsets on 40, many of them derived from measured gaps. They were 0.91 and 0.93 eV off (root mean square). Half of the valence offsets were within 0.38 eV, but 19 missed by over 1 eV, and the worst by 3.9 eV. Sorted afterwards, those with a face that is said to be made neutral by a partly filled plane, or with a warning of a field, did no better than predicting no change, and those with a gap of over 6 eV were about 1.2 eV off. The work and the dipole are unchecked. About a fifth of the library was added after this comparison: most of its magnets, ordered alloys and semimetals, every crystal of over 24 atoms, and those with Pr, Nd or a noble gas.", "properties": {"valence offset": {"bar": "missed, with a mean error in a change of 0.92 eV, against a bar of 0.35 and 1.76 for predicting no change", "least_change_taken_as_resolved": "0.95 eV"}, "conduction offset": {"bar": "missed, with a mean error in a change of 0.70 eV, against a bar of 0.35 and 1.42 for predicting no change", "least_change_taken_as_resolved": "0.95 eV"}}}, "known_limit": "Our DFT code often warns that a k-mesh, which is shifted off Γ, lacks the crystal's symmetry. For 107 bulk crystals with that warning, the HSE06 gaps were within 0.1 eV of VASP's. Its effect on the slabs is untested.", "warnings": ["Nothing tests how far the two crystals would react in time, or whether this interface could be grown. Other faces, endings or oxygen contents can give very different values."], "caution": "Some of these results are doubtful; see the notes after them.", "substrate": {"formula": "InOF", "space_group": "Fddd", "lattice_lengths_A": [7.045, 8.39, 10.218], "face": "(101)", "cells_in_the_ending": 1, "outer_planes_before_relaxing": "F, O₂ at 0.7 Å, In₄F₂ at 1.5 Å, O₂ at 2.2 Å (the cut goes through a plane of F₂, and leaves it partly filled, with F)", "on_the_relaxed_bare_face": "each element's outermost atom lies at a depth of 0.0 Å for F, 0.6 Å for O and 1.2 Å for In", "hse06_gap_eV": 3.14, "r2scan_rvv10_gap_without_spin_orbit_coupling_eV": 2.12, "spin_orbit_coupling_included": true, "bare_ionisation_energy_eV": 8.41, "bare_electron_affinity_eV": 5.27}, "film": {"formula": "RbO", "space_group": "Immm", "lattice_lengths_A": [4.14, 5.951, 7.025], "face": "(001)", "cells_in_the_ending": 1, "outer_planes_before_relaxing": "Rb, O₂ at 1.7 Å (the cut goes through a plane of Rb₂, and leaves it partly filled, with Rb)", "on_the_relaxed_bare_face": "each element's outermost atom lies at a depth of 0.0 Å for Rb and 1.5 Å for O", "note": "The lattice lengths are the unstrained crystal's, and the bare levels the strained film's.", "hse06_gap_eV": 3.5, "r2scan_rvv10_gap_without_spin_orbit_coupling_eV": 2.21, "spin_orbit_coupling_included": true, "bare_ionisation_energy_eV": 2.15, "bare_electron_affinity_eV": -1.35}, "fit": "2 cells of RbO(001) on 1 of InOF(101), with [010] along [10-1], in 52.1 Å² and 132 atoms; the film is strained by +4.3% and +1.3% in the plane and −1.6% along its normal", "values": {"valence_offset_eV": 2.8, "conduction_offset_eV": 3.16, "work_of_separation_J_per_m2": 0.6, "shortest_distance_across_A": 2.76, "interface_dipole_eV": -3.46, "alignment": "staggered (type II), with the lower conduction edge in InOF and the higher valence edge in RbO"}, "standard_errors": {"valence_offset_eV": 0.2, "conduction_offset_eV": 0.2, "interface_dipole_eV": 0.2}, "definitions": {"valence_offset_eV": "The film's valence edge less the substrate's.", "conduction_offset_eV": "The film's conduction edge less the substrate's.", "work_of_separation_J_per_m2": "The energy to part the interface into two relaxed slabs, with the film still strained.", "shortest_distance_across_A": "The shortest distance between an atom of the substrate and one of the film.", "interface_dipole_eV": "How far joining raises the film's levels against the substrate's, from where a common vacuum level puts them.", "standard_errors": "Rough allowances for tied endings, a field in a slab, charge in r²SCAN's bands or a semimetal's gap on the k-mesh. They aren't statistical, and leave out the method's own error."}, "search": ["the learned potential PET-MAD, with D3's dispersion, relaxed 32 placings, and has a work of separation of 0.94 J/m² for this one", "InOF ends, before relaxing and in one cell of its face, in F, O₂ at 0.7 Å, In₄F₂ at 1.5 Å, O₂ at 2.2 Å (the cut goes through a plane of F₂, and leaves it partly filled, with F)", "RbO ends, before relaxing and in one cell of its face, in Rb, O₂ at 1.7 Å (the cut goes through a plane of Rb₂, and leaves it partly filled, with Rb)"], "other_endings": [], "bonding": "shortest distance across 2.76 Å (Rb–F, the film's atom first); contacts within 1.17 times their covalent radii and 0.7 Å of both atoms' shortest: Rb–F 5.8 per nm² at 2.76–2.90 Å, Rb–O 1.9 per nm² at 2.90 Å", "structure": {"cell_A": [[6.206, 0.0, 0.0], [0.0, 8.39, 0.0], [0.0, 0.0, 56.0]], "symbols": "F O O In In In In F F O O F F O O In In In In F F O O F F O O In In In In F F O O F F O O In In In In F F O O F F O O In In In In F F O O F F O O In In In In F F O O F F O O In In In In F F O O F Rb O O Rb Rb O O Rb Rb O O Rb Rb O O Rb Rb O O Rb Rb O O Rb Rb O O Rb Rb O O Rb Rb O O Rb Rb O O Rb Rb O O Rb Rb O O Rb", "substrate_atoms": 84, "positions_from_the_learned_potential_A": [[1.41, 7.46, 6.8], [1.52, 2.11, 7.39], [4.69, 8.34, 7.41], [2.55, 3.74, 8.19], [5.91, 6.76, 8.06], [2.68, 0.33, 8.0], [5.84, 1.6, 8.23], [0.92, 5.07, 7.83], [4.14, 5.06, 7.75], [0.79, 0.04, 9.06], [3.88, 2.13, 8.86], [0.13, 3.18, 9.62], [3.12, 7.16, 9.47], [5.75, 6.26, 10.17], [2.62, 4.21, 10.25], [0.7, 7.97, 11.07], [3.8, 2.51, 11.02], [0.67, 4.62, 11.08], [3.79, 5.9, 11.02], [5.34, 1.06, 11.04], [2.33, 1.0, 11.11], [4.91, 4.21, 11.83], [1.83, 6.29, 11.84], [4.34, 7.34, 12.49], [1.24, 3.15, 12.49], [3.74, 2.1, 13.15], [0.64, 0.0, 13.15], [4.89, 3.78, 13.94], [1.79, 6.71, 13.94], [4.89, 0.42, 13.94], [1.79, 1.68, 13.94], [3.34, 5.24, 13.94], [0.24, 5.24, 13.94], [2.94, 0.0, 14.73], [6.04, 2.1, 14.73], [2.34, 3.15, 15.39], [5.45, 7.34, 15.39], [1.75, 6.29, 16.05], [4.85, 4.2, 16.05], [2.9, 7.97, 16.84], [6.0, 2.52, 16.84], [2.9, 4.61, 16.84], [6.0, 5.87, 16.84], [1.34, 1.05, 16.84], [4.45, 1.05, 16.84], [0.94, 4.2, 17.63], [4.05, 6.29, 17.63], [0.34, 7.34, 18.29], [3.45, 3.15, 18.29], [5.95, 2.1, 18.95], [2.85, 0.0, 18.95], [0.9, 3.78, 19.74], [4.0, 6.71, 19.74], [0.9, 0.42, 19.74], [4.0, 1.68, 19.74], [5.55, 5.24, 19.74], [2.45, 5.24, 19.74], [5.15, 0.0, 20.53], [2.05, 2.1, 20.53], [4.55, 3.15, 21.19], [1.45, 7.34, 21.19], [3.96, 6.31, 21.86], [0.89, 4.18, 21.86], [5.1, 7.97, 22.62], [2.05, 2.53, 22.64], [5.14, 4.64, 22.51], [2.02, 5.88, 22.57], [3.51, 1.01, 22.72], [0.4, 1.13, 22.91], [3.2, 4.25, 23.42], [0.08, 6.25, 23.4], [2.41, 7.17, 24.3], [5.65, 3.39, 24.21], [1.98, 2.18, 24.83], [4.98, 8.26, 24.72], [3.4, 3.79, 25.43], [0.27, 6.72, 25.43], [3.1, 0.41, 25.68], [6.18, 1.58, 25.26], [1.75, 5.09, 26.01], [4.89, 5.33, 26.03], [1.05, 0.02, 26.33], [4.39, 2.17, 26.29], [3.87, 7.8, 27.32], [1.99, 7.65, 49.2], [1.24, 1.36, 47.63], [2.75, 1.36, 47.64], [2.0, 7.65, 45.92], [5.1, 1.36, 46.1], [4.35, 7.65, 44.3], [5.86, 7.64, 44.3], [5.11, 1.35, 42.61], [2.0, 7.64, 42.56], [1.25, 1.38, 40.85], [2.76, 1.32, 40.85], [2.0, 7.64, 39.15], [5.11, 1.35, 39.1], [4.35, 7.67, 37.4], [5.87, 7.61, 37.4], [5.11, 1.35, 35.69], [2.0, 7.64, 35.64], [1.25, 1.36, 34.0], [2.74, 1.37, 33.99], [1.99, 7.63, 32.12], [5.09, 1.41, 32.34], [4.35, 3.46, 30.66], [5.81, 3.48, 30.65], [5.18, 1.24, 28.92], [1.99, 3.45, 49.2], [1.24, 5.55, 47.63], [2.75, 5.55, 47.64], [2.0, 3.46, 45.92], [5.1, 5.55, 46.1], [4.35, 3.45, 44.3], [5.86, 3.45, 44.3], [5.11, 5.55, 42.61], [2.0, 3.45, 42.56], [1.25, 5.57, 40.85], [2.76, 5.52, 40.85], [2.0, 3.45, 39.15], [5.11, 5.55, 39.1], [4.35, 3.47, 37.4], [5.87, 3.42, 37.4], [5.11, 5.55, 35.69], [2.0, 3.45, 35.64], [1.25, 5.52, 34.01], [2.74, 5.53, 34.0], [1.98, 3.45, 32.05], [5.1, 5.5, 32.35], [4.37, 7.65, 30.86], [5.83, 7.62, 30.81], [4.88, 5.69, 28.9]], "relaxed_positions_A": [[1.41, 7.46, 6.8], [1.52, 2.11, 7.39], [4.69, 8.34, 7.41], [2.55, 3.74, 8.19], [5.91, 6.76, 8.06], [2.68, 0.33, 8.0], [5.84, 1.6, 8.23], [0.92, 5.07, 7.83], [4.14, 5.06, 7.75], [0.79, 0.04, 9.06], [3.88, 2.13, 8.86], [0.13, 3.18, 9.62], [3.12, 7.16, 9.47], [5.75, 6.26, 10.17], [2.62, 4.21, 10.25], [0.7, 7.97, 11.07], [3.8, 2.51, 11.02], [0.67, 4.62, 11.08], [3.79, 5.9, 11.02], [5.34, 1.06, 11.04], [2.33, 1.0, 11.11], [4.91, 4.21, 11.83], [1.83, 6.29, 11.84], [4.34, 7.34, 12.49], [1.24, 3.15, 12.49], [3.74, 2.1, 13.15], [0.64, 0.0, 13.15], [4.89, 3.78, 13.94], [1.79, 6.71, 13.94], [4.89, 0.42, 13.94], [1.79, 1.68, 13.94], [3.34, 5.24, 13.94], [0.24, 5.24, 13.94], [2.94, 0.0, 14.73], [6.04, 2.1, 14.73], [2.34, 3.15, 15.39], [5.45, 7.34, 15.39], [1.75, 6.29, 16.05], [4.85, 4.2, 16.05], [2.9, 7.97, 16.84], [6.0, 2.52, 16.84], [2.9, 4.61, 16.84], [6.0, 5.87, 16.84], [1.34, 1.05, 16.84], [4.45, 1.05, 16.84], [0.94, 4.2, 17.63], [4.05, 6.29, 17.63], [0.34, 7.34, 18.29], [3.45, 3.15, 18.29], [5.95, 2.1, 18.95], [2.85, 0.0, 18.95], [0.9, 3.78, 19.74], [4.0, 6.71, 19.74], [0.9, 0.42, 19.74], [4.0, 1.68, 19.74], [5.55, 5.24, 19.74], [2.45, 5.24, 19.74], [5.15, 0.0, 20.53], [2.05, 2.1, 20.53], [4.55, 3.15, 21.19], [1.45, 7.34, 21.19], [3.95, 6.31, 21.84], [0.88, 4.18, 21.85], [5.09, 7.96, 22.64], [2.03, 2.53, 22.66], [5.13, 4.63, 22.56], [2.02, 5.88, 22.61], [3.49, 0.99, 22.65], [0.38, 1.13, 22.85], [3.19, 4.24, 23.44], [0.07, 6.25, 23.43], [2.43, 7.18, 24.3], [5.66, 3.36, 24.2], [1.97, 2.16, 24.83], [4.97, 8.28, 24.73], [3.35, 3.78, 25.47], [0.23, 6.71, 25.47], [3.1, 0.4, 25.71], [6.17, 1.57, 25.32], [1.69, 5.08, 26.02], [4.86, 5.32, 26.04], [1.06, 0.02, 26.36], [4.37, 2.17, 26.31], [3.91, 7.78, 27.33], [1.98, 7.65, 49.21], [1.23, 1.36, 47.63], [2.75, 1.36, 47.64], [1.99, 7.66, 45.93], [5.09, 1.36, 46.11], [4.34, 7.65, 44.3], [5.85, 7.64, 44.31], [5.1, 1.35, 42.61], [1.99, 7.64, 42.56], [1.24, 1.38, 40.86], [2.75, 1.32, 40.86], [1.99, 7.64, 39.16], [5.1, 1.35, 39.11], [4.34, 7.67, 37.4], [5.86, 7.62, 37.4], [5.1, 1.35, 35.7], [1.99, 7.64, 35.65], [1.25, 1.37, 33.97], [2.74, 1.37, 33.96], [1.99, 7.64, 32.13], [5.1, 1.4, 32.35], [4.34, 3.46, 30.66], [5.79, 3.48, 30.65], [5.15, 1.25, 28.95], [1.98, 3.45, 49.21], [1.23, 5.56, 47.63], [2.75, 5.55, 47.64], [1.99, 3.46, 45.93], [5.09, 5.55, 46.11], [4.34, 3.46, 44.3], [5.85, 3.45, 44.31], [5.1, 5.55, 42.61], [1.99, 3.45, 42.56], [1.24, 5.57, 40.86], [2.75, 5.52, 40.86], [1.99, 3.45, 39.16], [5.1, 5.55, 39.11], [4.34, 3.48, 37.4], [5.86, 3.42, 37.4], [5.1, 5.55, 35.7], [1.99, 3.45, 35.65], [1.25, 5.53, 33.98], [2.74, 5.53, 33.97], [1.98, 3.45, 32.08], [5.1, 5.5, 32.37], [4.37, 7.65, 30.86], [5.81, 7.61, 30.8], [4.85, 5.68, 28.91]], "largest_force_eV_per_A": 0.067}, "notes_on_the_results": {"warnings": ["The slab of InOF carries a field, by which its levels are put 0.37 eV lower at the interface than in its middle. The values are less sure for that.", "InOF's bare levels, and so the dipole, are those of its partly filled plane, and may be far from a real surface's. So may the line-up, where the crystals hardly bond.", "Alone, the slab of RbO has states deep in its gap, as a face that isn't fully reconstructed does. Its bare levels, the dipole and the work may therefore be far from a real surface's, and so may the line-up where the crystals hardly bond.", "In r²SCAN's narrower gaps the two crystals' bands overlap, so charge that passes between them may make the offsets too small."]}, "run_times": ["structure search with the learned potential PET-MAD and D3 (132 atoms): 335 s on 16 vCPUs (Intel Xeon).", "r²SCAN+rVV10 potentials and edges of a bulk crystal in our DFT code, 2 runs (4 to 12 atoms): 5 to 18 s each on 16 vCPUs (AMD EPYC).", "HSE06 band edges of a bulk crystal in our DFT code, 2 runs (4 to 12 atoms): 6 to 10 s each on 16 vCPUs (AMD EPYC).", "r²SCAN+rVV10 relaxation of a slab in our DFT code, 2 runs (48 to 132 atoms): 550 to 2,691 s each on 16 vCPUs (Intel Xeon).", "r²SCAN+rVV10 single point of a slab in our DFT code, 2 runs (48 to 132 atoms): 225 to 1,450 s each on 16 vCPUs (Intel Xeon).", "r²SCAN+rVV10 relaxation of a slab in our DFT code (84 atoms): 110 s on 16 vCPUs (Intel Xeon).", "r²SCAN+rVV10 single point of a slab in our DFT code (84 atoms): 72 s on 16 vCPUs (Intel Xeon)."]}